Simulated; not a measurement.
{"formula": "Ca2Ti7O16", "space_group": "R-3", "property": "band gap", "method": {"name": "HSE06, without phonons or spin–orbit coupling, but for the values that name the coupling", "program": "dft"}, "notes": ["HSE06's band edges were sought on its k-mesh, at points where the ground state's bands lie at or near their edges, and where its own levels pointed to a narrower gap. So a place that symmetry doesn't fix is usually taken from those bands, and is only rough.", "Coordinates of k are in the reciprocal axes of the conventional cell."], "structure": {"cell": {"a": 6.033, "c": 24.752}, "sites": [["Ca", "6c", 0, 0, 0.3327], ["Ti", "3a", 0, 0, 0], ["Ti", "18f", 0.0006, 0.3767, 0.1157], ["O", "6c", 0, 0, 0.2341], ["O", "6c", 0, 0, 0.428], ["O", "18f", 0.0087, 0.7285, 0.9573], ["O", "18f", 0.0186, 0.7327, 0.1367]], "relaxed_in": "r²SCAN", "starting_structure": "a guess, made by putting other elements into another crystal's structure, and relaxing or resizing it with learned potentials"}, "values": {"band_gap_eV": 4.16, "gap_type": "indirect", "valence_top_at": "zone-boundary point k = (0, 0, 1.5)", "conduction_bottom_at": "near k = (0.39, −0.34, 1.31)", "least_direct_gap_eV": 4.26, "least_direct_gap_at": "near k = (0.16, −0.11, 1.44)", "band_gap_with_spin_orbit_eV": 4.16}, "ground_state": {"method": "r²SCAN", "program": "dft", "energy_above_hull_meV_per_atom": 43, "band_gap_eV": 2.95, "magnetic_order": "none"}, "notes_on_the_results": {"notes": ["Spin–orbit coupling doesn't change the gap in r²SCAN on this structure, and so is taken not to change HSE06's."], "on_the_method": {"known_error": "In our tests on 35 oxides of early transition metals to which it gave over 4 eV, HSE06's gap was always wider than the measured one, mostly an edge of absorption, by 1.0 eV on average."}}, "run_times": {"this_property": ["HSE06 single point with band energies (25 atoms, 49 k-points, bands at 5 k-points): 28 s on 16 vCPUs (AMD EPYC).", "r²SCAN+SOC single point with band energies (25 atoms, 49 k-points, with a search for the band edges over many further k-points): 19 s on 16 vCPUs (AMD EPYC).", "Together these used 13 vCPU-minutes.", "Of these, the runs added for a study of the band edges with spin–orbit coupling (methods run: r²SCAN+SOC) used 5.1 vCPU-minutes.", "A calculation may also rest on runs that weren't added for it."]}}